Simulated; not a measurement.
{"reaction": "Ir(acac)(CO)2 + SiHCl3 → Ir(SiCl3)(CO)2 + Hacac", "what": "Silylation in the gas: the SiCl3 of SiHCl3 takes the place of acac on Ir, and that leaves with its H.", "abbreviations": {"Hacac": "acetylacetone (enol), C5H8O2", "acac": "acetylacetonate, C5H7O2"}, "about": "One reaction of two uncharged molecules in the gas. The first is a precursor for atomic layer or chemical vapour deposition, a fragment of one or the product of its earlier exchanges, and the other a co-reactant, etchant, by-product or radical that it may meet. Such reactions run where doses overlap, and are only analogues of those on a surface. The reaction was listed by rule, so the same pair may react faster in another way, and its molecules may never have been made. Each is taken as a monomer, though some, such as BH3 and many of Al's, dimerise. Formulas show which atoms are joined, and no multiple bonds.", "method": {"program": "PySCF 2.15.1, in Gaussian basis sets with density fitting. Elements beyond Kr have scalar-relativistic core potentials, and lighter ones no relativity.", "search": "The learned potential OrbMol-v2 searched each molecule's shapes, conformers and spins. It sought the path from random guesses with the bonds half made, and by drawing the free molecules together, and followed each saddle down on both sides. Isomers of one complex are taken to interconvert freely.", "structures": "The lowest few forms of each molecule and the lowest path's saddles were relaxed in ωB97X-D3(BJ), in def2-TZVP with def2-SVP on C and H. So were that path's intermediates, and the reactants' complex and the deepest one where the potential binds them by over 34 kJ/mol, in one whole spin. That functional also gave the harmonic vibrations (by finite differences), the dipoles, the Mayer bond orders and the Hirshfeld charges, whose free atoms are spherical, spin-restricted Hartree–Fock ones.", "energies": "Single points on those structures in def2-TZVPD, with no counterpoise correction. ωB97M-V is the main method, and each molecule has the spin that is lowest in it. Open shells are unrestricted, and so is a singlet saddle, pair's complex or molecule with a partly filled d shell, where ωB97X-D3(BJ) finds that lower. Those states were tested for stability only in that functional, from which the others start. The d⁰ molecules of Cr, Ru and Os were tested too, unless a doubt says otherwise, but are taken as open shells only where all four functionals prefer that by 8 kJ/mol or more, since exact exchange favours it. Other singlet molecules are restricted and untested. r²SCAN has no exact exchange, and usually puts barriers too low. Spin–orbit coupling is left out, but for the levels of free O, OH and halogen atoms, which are from separate first-order PBE0 runs in our DFT code.", "thermal_terms": "Ideal gases at 1 bar, of rigid rotors with unscaled harmonic vibrations, each in one conformer. The entropy of modes under about 100 cm⁻¹ is damped by Grimme's formula. All the methods share these terms.", "rates": "Transition-state theory from the free reactants over each saddle, with Eckart's tunnelling. That is in series with their meeting, as hard spheres 5 Å across, and with the products' parting, by detailed balance with such a meeting (or for a single product, with its falling apart at kT/h). They're forward rates, in the limit of high pressure, with any complex in a steady state. An error of 10 kJ/mol changes one eightfold at 300 °C. The shared entropies' error can be tenfold too, and isn't in the spread."}, "known_errors": ["Against measurements on small molecules, ωB97M-V missed three of our five marks. Its reaction enthalpies are off by 7 kJ/mol on average (8%) in 27 cases with no transition metal, which passed, and by 20 (24%) in 14 with one, which missed. Its 16 rates of abstraction are off threefold on average, which passed. Its 12 other rates are off twentyfold, and their changes between like cases by 106%, which missed. The worst are its only two of transition metals: Ti(NMe2)4 with NH3 is ten million times too slow, for no known reason, and Fe(CO)4 with H2, which changes spin, 20,000 times too fast. Its 20 activation energies are off by 7 kJ/mol (42%), which missed. In that order CCSD(T), which lacks that Ti case, is off by 6%, 16%, elevenfold, eightfold and 21%. Four more cases have no calculated rate. Nearly all the rates are of silanes and germanes, and none is of Mo, W, Ru, Rh or Ir, nor of an exchange between centres, a silylation, an addition to an oxo or a transfer of O.", "In 47 random cases with a rate, most of them small, a separate search from other random starts gave one over ten times higher in 1 (2%), by 300,000 times, and over ten times lower in 2.", "DFT refines only the potential's lowest saddle for a stage, unless that fails. "], "molecules": {"Ir(acac)(CO)2": {"spin": "singlet", "reacting_bonds": ["Ir–O 2.04 Å, order 0.47; summed over that group's 2 donor atoms, 0.94"], "charges_e": ["Ir +0.09"], "dipole_D": 4.24, "symmetry_number": 2}, "SiHCl3": {"spin": "singlet", "reacting_bonds": ["H–Si 1.47 Å, order 0.94"], "dipole_D": 0.83, "symmetry_number": 3}, "Ir(SiCl3)(CO)2": {"spin": "singlet", "reacting_bonds": ["Ir–Si 2.30 Å, order 0.90"], "charges_e": ["Ir -0.09"], "dipole_D": 0.84, "symmetry_number": 1}, "Hacac": {"spin": "singlet", "reacting_bonds": ["H–O 1.01 Å, order 0.86"], "dipole_D": 3.23, "symmetry_number": 1}}, "reaction_enthalpy_at_298_K_kJ_mol": {"ωB97M-V": 102.0, "PW6B95-D3(BJ)": 99.2, "PBE0-D3(BJ)": 96.3, "r²SCAN-D4": 114.8, "range": "18.5 kJ/mol, 18% of their mean size", "signs": "agree"}, "of_which_zero_point_kJ_mol": 1.4, "reaction_entropy_at_298_K_J_mol_K": 31.8, "ωB97M-V_reaction_free_energy_at_1_bar_kJ_mol": {"100 °C": 90.4, "200 °C": 87.7, "300 °C": 85.0, "400 °C": 82.4}, "paths": [{"whole_spin": "singlet", "tries": 128, "path": "The lowest found. A lower one may exist.", "stages": [{"saddle_between": "the reactants' complex and an intermediate that of the reacting bonds has only the old Ir–O and the new Ir–Si, by descents on the potential, whose saddle is like this one", "imaginary_mode_cm-1": "131i", "enthalpy_over_the_free_reactants_at_298_K_kJ_mol": {"ωB97M-V": 52.6, "PW6B95-D3(BJ)": 58.3, "PBE0-D3(BJ)": 49.3, "r²SCAN-D4": 50.4, "range": "9.0 kJ/mol, 17% of their mean size", "signs": "agree"}, "of_which_zero_point_kJ_mol": -1.6, "entropy_at_298_K_J_mol_K": -175.0, "parting": ["Ir–O 2.05 Å, order 0.47; summed over that group's 2 donor atoms, 0.85", "H–Si 1.58 Å, order 0.72"], "forming": ["Ir–Si 2.49 Å, order 0.52", "H–O 2.45 Å, order 0.00"], "other_bonds_between_the_two": ["Ir–H 1.91 Å, order 0.21"], "charge_on_the_first_reactants_atoms_e": 0.15, "structure_Å": "Ir 0.00 0.00 0.00; C 0.23 -4.22 1.26; H -0.33 -4.61 0.40; H 1.30 -4.43 1.09; H -0.09 -4.72 2.18; C 0.05 -2.72 1.33; O 0.34 -2.10 0.26; C -0.40 -2.13 2.54; H -0.64 -2.81 3.35; C -0.37 -0.77 2.84; C -0.65 -0.31 4.25; H 0.21 0.27 4.62; H -1.52 0.38 4.22; H -0.86 -1.14 4.93; O -0.10 0.19 2.04; C 0.29 -0.22 -1.84; O 0.49 -0.39 -2.94; C 0.66 1.74 -0.08; O 1.03 2.82 -0.10; Cl -2.31 1.68 -1.97; Si -2.41 0.56 -0.25; H -1.73 -0.78 0.22; Cl -2.75 1.82 1.32; Cl -4.21 -0.42 -0.55"}, {"saddle_between": "an intermediate that of the reacting bonds has only the old Ir–O and the new Ir–Si and the products' complex, by descents on the potential, whose saddle is like this one", "imaginary_mode_cm-1": "162i", "enthalpy_over_the_free_reactants_at_298_K_kJ_mol": {"ωB97M-V": 74.3, "PW6B95-D3(BJ)": 85.3, "PBE0-D3(BJ)": 76.9, "r²SCAN-D4": 82.2, "range": "11.0 kJ/mol, 14% of their mean size", "signs": "agree"}, "of_which_zero_point_kJ_mol": -4.9, "entropy_at_298_K_J_mol_K": -164.4, "parting": ["Ir–O 2.01 Å, order 0.49; summed over that group's 2 donor atoms, 0.56", "H–Si 2.70 Å, order 0.05"], "forming": ["Ir–Si 2.36 Å, order 0.88", "H–O 1.80 Å, order 0.05"], "other_bonds_between_the_two": ["Ir–H 1.53 Å, order 0.87"], "charge_on_the_first_reactants_atoms_e": 0.09, "structure_Å": "Ir 0.00 0.00 0.00; C -3.74 -1.72 -1.07; H -3.18 -2.08 -1.95; H -4.75 -1.40 -1.37; H -3.82 -2.56 -0.36; C -2.97 -0.60 -0.41; O -1.76 -0.96 -0.07; C -3.57 0.62 -0.19; H -4.57 0.73 -0.61; C -3.10 1.74 0.60; C -4.00 2.96 0.60; H -3.62 3.71 1.30; H -4.01 3.39 -0.42; H -5.03 2.69 0.85; O -2.06 1.78 1.28; C 0.06 -0.62 1.95; O 0.03 -0.85 3.06; C 1.73 0.69 -0.04; O 2.79 1.12 -0.04; Cl -1.26 2.77 -2.10; Si -0.32 0.94 -2.14; H -0.48 1.36 0.52; Cl -1.44 -0.26 -3.38; Cl 1.42 1.27 -3.19"}], "lowest_complexes_found": [{"what": "an intermediate that of the reacting bonds has only the old Ir–O and the new Ir–Si", "enthalpy_over_the_free_reactants_at_298_K_kJ_mol": {"ωB97M-V": -65.9, "PW6B95-D3(BJ)": -43.4, "PBE0-D3(BJ)": -54.6, "r²SCAN-D4": -51.5, "range": "22.5 kJ/mol, 42% of their mean size", "signs": "agree"}, "entropy_at_298_K_J_mol_K": -161.6, "parting": ["Ir–O 2.06 Å, order 0.46; summed over that group's 2 donor atoms, 0.78", "H–Si 2.65 Å, order 0.07"], "forming": ["Ir–Si 2.31 Å, order 0.95", "H–O 2.56 Å, order 0.00"], "other_bonds_between_the_two": ["Ir–H 1.60 Å, order 0.83"], "charge_on_the_first_reactants_atoms_e": 0.22}]}], "rates": {"°C": [100, 200, 300, 400], "log10_rate_constant_cm3_per_molecule_and_s": {"ωB97M-V": [-25.5, -23.2, -21.7, -20.6], "PW6B95-D3(BJ)": [-27.1, -24.4, -22.7, -21.5], "PBE0-D3(BJ)": [-25.9, -23.5, -22.0, -20.8], "r²SCAN-D4": [-26.6, -24.1, -22.4, -21.2], "range": [1.6, 1.2, 1.0, 0.9]}, "ωB97M-V_log10_chance_per_collision": [-15.9, -13.6, -12.2, -11.1], "ωB97M-V_limited_at_300_°C_by": "a saddle", "ωB97M-V_tunnelling_factor_at_the_highest_saddle": [1.0, 1.0, 1.0, 1.0]}, "notes_on_the_results": {"doubts": ["In the product an atom bridges the metal and a Si (Si–Cl 2.21 Å, order 0.82), which its formula doesn't show."]}, "run_times": ["search over shapes, conformers and spins, with the learned potential OrbMol-v2, 4 runs (5 to 19 atoms): 15 to 107 s each on 4 vCPUs (AMD EPYC, Intel Xeon).", "ωB97X-D3(BJ) relaxations and vibrations, and single points in four functionals, in PySCF (19 atoms): 1,615 s on 16 vCPUs (AMD EPYC).", "ωB97X-D3(BJ) relaxations and vibrations, and single points in four functionals, in PySCF, 3 runs (5 to 15 atoms): 83 to 1,855 s each on 8 vCPUs (AMD EPYC, Intel Xeon).", "search for a reaction's path, with the learned potential OrbMol-v2, 2 runs (24 atoms): 810 to 842 s each on 16 vCPUs (AMD EPYC).", "ωB97X-D3(BJ) saddle search and vibrations, and single points in four functionals, in PySCF, 2 runs (24 atoms): 2,655 to 3,437 s each on 32 vCPUs (AMD EPYC, Intel Xeon).", "ωB97X-D3(BJ) relaxation of a complex, its vibrations, and single points in four functionals, in PySCF (24 atoms): 5,288 s on 32 vCPUs (Intel Xeon)."]}